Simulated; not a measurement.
{"formula": "ZrB12H12", "space_group": "C2/c", "property": "band gap", "method": {"name": "HSE06, without phonons or spin–orbit coupling", "program": "dft", "known_error": "We have no test on such magnets, and in our tests on 44 magnetic insulators of 3d metals HSE06 missed the measured gap by 0.7 eV on average."}, "notes": ["Coordinates of k are in the reciprocal axes of the conventional cell.", "The remaining notes are on the crystal's structure and ground state.", "r²SCAN can choose the wrong magnetic order, or give one to a crystal that really has none."], "values": {"band_gap_eV": 1.28, "gap_type": "indirect", "valence_top_at": "zone-boundary point k = (0, 1, 0.5)", "conduction_bottom_at": "zone-boundary point k = (0.5, 0.5, 0)", "least_direct_gap_eV": 1.44, "least_direct_gap_at": "zone-boundary point k = (0.5, 0.5, 0)", "sizes_of_the_largest_moments_within_atomic_spheres_μB": {"Zr": 0.72}}, "structure": {"cell": {"a": 6.433, "b": 12.299, "c": 12.143, "beta": 92.07}, "sites": [["Zr", "4e", 0, 0.1701, 0.25], ["B", "8f", 0.0393, 0.1508, 0.8899], ["B", "8f", 0.0871, 0.0345, 0.8071], ["B", "8f", 0.0917, 0.2675, 0.8072], ["B", "8f", 0.1665, 0.2232, 0.6765], ["B", "8f", 0.1716, 0.079, 0.6749], ["B", "8f", 0.2471, 0.1503, 0.7973], ["H", "8f", 0.0707, 0.1507, -0.0131], ["H", "8f", 0.079, 0.3494, 0.1648], ["H", "8f", 0.1551, 0.0469, 0.3526], ["H", "8f", 0.168, 0.3494, 0.8462], ["H", "8f", 0.2071, 0.4697, 0.3773], ["H", "8f", 0.2096, 0.2274, 0.3797]], "relaxed_in": "r²SCAN", "starting_structure": "a guess, made by putting other elements into another crystal's structure, and relaxing or resizing it with learned potentials"}, "ground_state": {"method": "r²SCAN", "program": "dft", "energy_above_hull_meV_per_atom": 19, "band_gap_eV": 0.45, "magnetic_order": "antiferromagnetic"}, "run_times": {"this_property": ["HSE06 single point with band energies (50 atoms, 24 k-points, bands at 4 k-points, spin-polarised): 59 s on 32 vCPUs (Intel Xeon)."]}}